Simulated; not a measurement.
{"formula": "SnTcF6", "space_group": "R-3", "property": "effective masses", "method": {"name": "r²SCAN without spin–orbit coupling or phonons, as the bare bands' conductivity masses, averaged over each edge's carriers at 300 K", "program": "The DFT code and BoltzTraP2 26.3.1"}, "notes": ["A carrier's mass is the harmonic mean over directions.", "The distance to the next band is the least at one k-point, among the states within 0.1 eV of the edge.", "Spin–orbit coupling on its heavy atoms can change the masses markedly.", "The moments are held in their order, which a real crystal may have lost at 300 K. Another order, even of nearly the same energy, can halve or double a heavy mass.", "Values are capped at 50 mₑ. A heavier mass is only rough, and the interpolation's noise can make it far too light.", "The remaining notes are on the crystal's structure and ground state.", "r²SCAN can choose the wrong magnetic order, or give one to a crystal that really has none."], "caution": "Some of these results are doubtful; see the notes after them.", "structure": {"cell": {"a": 5.382, "c": 15.474}, "sites": [["Sn", "3a", 0, 0, 0], ["Tc", "3b", 0, 0, 0.5], ["F", "18f", 0.0002, 0.2928, 0.4262]], "relaxed_in": "r²SCAN", "starting_structure": "a guess, made by putting other elements into another crystal's structure, and relaxing or resizing it with learned potentials"}, "values": {"electron_mass_mₑ": 32, "electron_masses_by_direction_mₑ": {"in the ab plane": 24, "along c": "over 50"}, "electron_density_of_states_mass_mₑ": 22, "effective_density_of_conduction_states_at_300_K_per_cm3": 2.5e+21, "distance_to_the_next_conduction_band_of_its_spin_eV": 0.0, "hole_mass_mₑ": 2.6, "hole_masses_by_direction_mₑ": {"in the ab plane": 2.8, "along c": 2.2}, "hole_density_of_states_mass_mₑ": 4.7, "effective_density_of_valence_states_at_300_K_per_cm3": 2.6e+20, "distance_to_the_next_valence_band_of_its_spin_eV": 0.21}, "ground_state": {"method": "r²SCAN", "program": "dft", "energy_above_hull_meV_per_atom": 1, "magnetic_order": "antiferromagnetic"}, "notes_on_the_results": {"notes": ["Electrons: 23.6 mₑ in the ab plane and 110 along c, with a harmonic mean of 31.8. Their density-of-states mass, with all bands and valleys, is 21.7 mₑ. At the edge's own wavevector, the next band of its spin lies 0.07 eV higher. Among the states within 0.1 eV of the edge, that vertical distance falls to zero.", "The magnetic cell is twice as large as the crystal's primitive cell. That folds the bands, so the next band can be the same one, brought from another wavevector.", "The remaining notes are on the crystal's structure and ground state.", "Without a U, the gap in r²SCAN of a compound with moments on an open d shell can be several times too narrow."], "on_the_method": {"known_error": "We have no test on magnets or on bands as narrow as its electrons', whose masses depend strongly on the functional, and whose real carriers often hop as small polarons."}}, "run_times": {"this_property": ["r²SCAN single point with band energies, 5 runs (16 atoms, 196 k-points, spin-polarised): from 8 s (bands at 46 k-points) to 67 s (bands at 320 k-points) on 16 vCPUs, summing to 3.2 min.", "BoltzTraP2, band interpolation and Boltzmann transport (16 atoms, 14 bands, 315 irreducible k-points): 8 s on 4 vCPUs (AMD EPYC).", "Together these used 52 vCPU-minutes."]}}